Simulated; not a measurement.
{"series": "Ordered monolayers: R = undec-10-enyl; bare rutile SnO₂(110); 2.33 molecules per nm²", "what_changes": "the head", "about": "These values are gathered from the members' own records, and the series may have further members that aren't given here. A pair of members is compared in the methods that have both. The methods disagree on it if two put it in opposite orders, each by more than any stated margin, and it's otherwise too close to tell if one is within that margin. Signs are counted likewise. A percentage is null where the mean size is within the margin. Agreement between methods doesn't show that they're right.", "quantities": [{"quantity": "the energy of the equation, per molecule, in eV", "methods_and_checks": ["Plane-wave PAW DFT in VASP 6.6.1, at 0 K with no vibrations. rev-vdW-DF2 relaxed the structures, and r²SCAN+rVV10, optB88-vdW and BEEF-vdW are single points on those. These calculations missed our marks against measured monolayers, as their changes of work function are off by 69 to 87%, mostly too negative, and their energies are unchecked. A second, harder search of 55 random layers found a packing over 0.1 eV lower for 3 of them, by up to 0.3 eV (16%). It moved their changes of work function, which depend strongly on the packing, by about 0.14 eV (12%) on average, and by up to 1.6 eV."], "members": [{"member": "R–COOH → RCOO* + H*", "rev-vdW-DF2": -3.26, "r²SCAN+rVV10": -3.69, "optB88-vdW": -3.7, "BEEF-vdW": -2.88}, {"member": "R–PO(OH)₂ → RPO₃H* + H*", "note": "Protons moved as it relaxed. In each cell the molecules have given 2 to the face, where by the equation they give 1. The values are of the relaxed structure.", "rev-vdW-DF2": -4.42, "r²SCAN+rVV10": -5.0, "optB88-vdW": -4.87, "BEEF-vdW": -3.74}, {"member": "R–SH → RS* + H*", "rev-vdW-DF2": -2.73, "r²SCAN+rVV10": -3.0, "optB88-vdW": -3.13, "BEEF-vdW": -2.18}], "agreement": {"margin": 0.1, "all methods": {"on_each_member's_sign": {"agree": 3, "disagree": 0}, "on_each_pair's_order": {"agree": 3, "disagree": 0}}, "r²SCAN+rVV10 against rev-vdW-DF2": {"on_each_member's_sign": {"agree": 3, "disagree": 0}, "on_each_pair's_order": {"agree": 3, "disagree": 0}, "mean_difference": -0.427, "mean_absolute_difference_as_percent_of_the_mean_size": 12.3, "mean_absolute_difference_in_changes_between_members_as_percent_of_their_mean_size": 18.3}, "optB88-vdW against rev-vdW-DF2": {"on_each_member's_sign": {"agree": 3, "disagree": 0}, "on_each_pair's_order": {"agree": 3, "disagree": 0}, "mean_difference": -0.43, "mean_absolute_difference_as_percent_of_the_mean_size": 12.4, "mean_absolute_difference_in_changes_between_members_as_percent_of_their_mean_size": 3.0}, "BEEF-vdW against rev-vdW-DF2": {"on_each_member's_sign": {"agree": 3, "disagree": 0}, "on_each_pair's_order": {"agree": 3, "disagree": 0}, "mean_difference": 0.537, "mean_absolute_difference_as_percent_of_the_mean_size": 15.5, "mean_absolute_difference_in_changes_between_members_as_percent_of_their_mean_size": 17.8}}}, {"quantity": "the change of work function, in eV", "methods_and_checks": ["Plane-wave PAW DFT in VASP 6.6.1, at 0 K with no vibrations. rev-vdW-DF2 relaxed the structures, and r²SCAN+rVV10, optB88-vdW and BEEF-vdW are single points on those. These calculations missed our marks against measured monolayers, as their changes of work function are off by 69 to 87%, mostly too negative, and their energies are unchecked. A second, harder search of 55 random layers found a packing over 0.1 eV lower for 3 of them, by up to 0.3 eV (16%). It moved their changes of work function, which depend strongly on the packing, by about 0.14 eV (12%) on average, and by up to 1.6 eV."], "members": [{"member": "R–COOH → RCOO* + H*", "rev-vdW-DF2": -1.93, "r²SCAN+rVV10": -2.01, "optB88-vdW": -1.93, "BEEF-vdW": -1.87}, {"member": "R–PO(OH)₂ → RPO₃H* + H*", "note": "Protons moved as it relaxed. In each cell the molecules have given 2 to the face, where by the equation they give 1. The values are of the relaxed structure.", "rev-vdW-DF2": -1.15, "r²SCAN+rVV10": -1.17, "optB88-vdW": -1.14, "BEEF-vdW": -1.05}, {"member": "R–SH → RS* + H*", "rev-vdW-DF2": -0.91, "r²SCAN+rVV10": -0.89, "optB88-vdW": -0.91, "BEEF-vdW": -0.85}], "agreement": {"margin": 0.3, "all methods": {"on_each_member's_sign": {"agree": 3, "disagree": 0}, "on_each_pair's_order": {"agree": 2, "disagree": 0, "too_close_to_tell": 1}}, "r²SCAN+rVV10 against rev-vdW-DF2": {"on_each_member's_sign": {"agree": 3, "disagree": 0}, "on_each_pair's_order": {"agree": 2, "disagree": 0, "too_close_to_tell": 1}, "mean_difference": -0.0267, "mean_absolute_difference_as_percent_of_the_mean_size": 3.0, "mean_absolute_difference_in_changes_between_members_as_percent_of_their_mean_size": 9.8}, "optB88-vdW against rev-vdW-DF2": {"on_each_member's_sign": {"agree": 3, "disagree": 0}, "on_each_pair's_order": {"agree": 2, "disagree": 0, "too_close_to_tell": 1}, "mean_difference": 0.00333, "mean_absolute_difference_as_percent_of_the_mean_size": 0.3, "mean_absolute_difference_in_changes_between_members_as_percent_of_their_mean_size": 1.0}, "BEEF-vdW against rev-vdW-DF2": {"on_each_member's_sign": {"agree": 3, "disagree": 0}, "on_each_pair's_order": {"agree": 2, "disagree": 0, "too_close_to_tell": 1}, "mean_difference": 0.0733, "mean_absolute_difference_as_percent_of_the_mean_size": 5.5, "mean_absolute_difference_in_changes_between_members_as_percent_of_their_mean_size": 3.9}}}]}